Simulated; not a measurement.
{"material": "Pm-3n Nb₃Pt(111) on P6₃mc ZnS(0001)A [4H polytype]", "family": "metals on semiconductors and insulators", "design": {"substrate": "ZnS P6_3mc", "film": "Nb3Pt", "fit": 1}, "method": "One abrupt interface between two stoichiometric slabs in vacuum, at 0 K, with the film strained to the substrate. Indices are on the axes of each space group's standard setting. Each crystal was relaxed beforehand in r²SCAN+rVV10 in VASP. The learned potential PET-MAD ranked its faces and endings, and with D3 chose the arrangement, and but for magnetic metals and some other magnets set the film's thinning and inner displacements and each slab's far face, which DFT holds as they are. r²SCAN+rVV10 in our DFT code (PAW, 480 eV, dipole correction) relaxed up to 6 Å on each side of the interface, and the same atoms of each slab alone, for up to three pairs of endings. The values are those of the pair with the highest work of separation less the cost of its two cuts, which is the potential's less what the bare slabs gain in DFT. Band edges are those of the unstrained bulk crystals in HSE06, plus any spin–orbit shift from r²SCAN in VASP, lined up by the atoms' potentials in each slab's middle, and followed to the interface along any field there.", "check_against_measurements": {"summary": "The barriers were compared with published measurements on 249 pairs, whatever face was measured and with a pair's two barriers related by its measured gap, and were 0.45 eV off for electrons and 0.53 for holes (root mean square), with the largest misses on wide gaps. Their differences between two substrates under one metal beat predicting none, though for electrons only narrowly without the gaps of over 5 eV, but those between two metals on one substrate didn't: they were 0.44 eV off against 0.38, though 70% of those measured at 0.2 eV or more had the right sign. The works were compared with those of 62 pairs, mostly from liquid drops on ceramics or glass and then raised by 28% (the median by which the solid metals' calculated surface energies exceed their liquids' measured surface tensions), and were 0.76 J/m² too high on average, most of all on nitrides, SiC and diamond, and their differences were worse than predicting none (1.04 against 0.54 J/m²). The dipole is unchecked. Where two metals' barriers were calculated to differ by 0.65 eV or more, the measured difference was typically a third of that, so a ranking of metals is the calculation's, and may not hold in real contacts. The 25 electron barriers that were calculated at 0.6 eV or less, with 1.5 eV or more for holes, were 0.5 eV too low on average. About a fifth of the library was added after this comparison: most of its magnets, ordered alloys and semimetals, every crystal of over 24 atoms, and those with Pr, Nd or a noble gas. Eleven electron barriers with those metals, seven of them Cr's, were then 0.77 eV off, or 0.43 without Cr on BN, which was 2.2 eV too low. Three more were stopped unfinished.", "properties": {"electron barrier": {"bar": "missed, with an error in a change of substrate of 0.63 eV, against a bar of 0.40 and 1.31 for predicting no change", "least_change_taken_as_resolved": "0.65 eV"}, "hole barrier": {"bar": "missed, with an error in a change of substrate of 0.80 eV, against a bar of 0.40 and 1.71 for predicting no change", "least_change_taken_as_resolved": "0.8 eV"}}, "failed": {"a barrier's change between two metals on one substrate": "an error of 0.44 eV, against a bar of 0.40 and 0.38 for predicting no change", "work of separation": "an error in a change of 1.04 J/m², against a bar of 0.45 and 0.54 for predicting no change"}}, "warnings": ["Nothing tests how far the two crystals would react in time, or whether this interface could be grown. Other faces, endings or oxygen contents can give very different values."], "caution": "Some of these results are doubtful; see the notes after them.", "substrate": {"formula": "ZnS", "space_group": "P6_3mc", "lattice_lengths_A": [3.796, 3.796, 12.425], "face": "(0001)A", "cells_in_the_ending": 4, "outer_planes_before_relaxing": "S, Zn₄ at 2.3 Å", "on_the_relaxed_bare_face": "each element's outermost atom lies at a depth of 0.0 Å for S and 1.6 Å for Zn", "hse06_gap_eV": 3.44, "r2scan_rvv10_gap_without_spin_orbit_coupling_eV": 2.73, "spin_orbit_coupling_included": true, "bare_ionisation_energy_eV": 7.0, "bare_electron_affinity_eV": 3.56}, "film": {"formula": "Nb3Pt", "space_group": "Pm-3n", "lattice_lengths_A": [5.159, 5.159, 5.159], "face": "(111)", "cells_in_the_ending": 1, "outer_planes_before_relaxing": "Nb₃, Pt at 0.7 Å, Nb₃ at 1.5 Å, Pt at 2.2 Å", "on_the_relaxed_bare_face": "each element's outermost atom lies at a depth of 0.0 Å for Nb and 0.5 Å for Pt", "note": "The lattice lengths are the unstrained crystal's, and the bare levels the strained film's.", "bare_work_function_eV": 4.0}, "fit": "1 cell of Nb₃Pt(111) on 4 of ZnS(0001)A, with [01-1] along [11-20], in 49.9 Å² and 96 atoms; the film is strained by +4.0% and +4.0% in the plane and −4.4% along its normal", "values": {"electron_barrier_eV": 1.01, "hole_barrier_eV": 2.43, "work_of_separation_J_per_m2": 2.66, "shortest_distance_across_A": 2.36, "interface_dipole_eV": -0.58}, "standard_errors": {"work_of_separation_J_per_m2": 0.03, "electron_barrier_eV": 0.01, "hole_barrier_eV": 0.01, "interface_dipole_eV": 0.03}, "definitions": {"electron_barrier_eV": "The substrate's conduction edge less the Fermi level.", "hole_barrier_eV": "The Fermi level less the substrate's valence edge.", "work_of_separation_J_per_m2": "The energy to part the interface into two relaxed slabs, with the film still strained.", "shortest_distance_across_A": "The shortest distance between an atom of the substrate and one of the film.", "interface_dipole_eV": "How far joining raises the film's levels against the substrate's, from where a common vacuum level puts them.", "standard_errors": "Rough allowances for tied endings, a field in a slab, charge in r²SCAN's bands or a semimetal's gap on the k-mesh. They aren't statistical, and leave out the method's own error."}, "search": ["the learned potential PET-MAD, with D3's dispersion, relaxed 64 placings of 4 pairs of endings, and has a work of separation of 2.88 J/m² for this one", "ZnS(0001)A is made neutral by a partly filled outer plane, and ends, before relaxing and in 4 cells of its face, in S, Zn₄ at 2.3 Å", "Nb₃Pt ends, before relaxing and in one cell of its face, in Nb₃, Pt at 0.7 Å, Nb₃ at 1.5 Å, Pt at 2.2 Å", "this ZnS is the 4H polytype, with four planes of anions to a repeat"], "other_endings": ["in the same DFT with ZnS ending in another arrangement of the same planes, which ranks 0.01 J/m² behind: electron barrier 1.03 eV, hole barrier 2.41 eV, dipole −0.52 eV and work of separation 2.60 J/m², with a bare ionisation energy of 6.93 eV for ZnS and Nb–S nearest across (its joined cell's furthest atom, of S, moved 1.46 Å; less sure, for a rearranged joined cell and a rearranged bare slab)", "in the same DFT with Nb₃Pt ending in Pt, Nb₃ at 0.7 Å, Pt at 1.5 Å, Nb₃ at 2.2 Å, which ranks 0.23 J/m² behind: electron barrier 1.24 eV, hole barrier 2.20 eV, dipole −0.72 eV and work of separation 2.44 J/m², with a bare work function of 4.07 eV for Nb₃Pt and Nb–S nearest across (its joined cell's furthest atom, of Zn, moved 0.98 Å; less sure, for a rearranged bare slab)", "another pair of endings ties with the first, in this ranking or in the potential's alone, so its values could have come first"], "bonding": "shortest distance across 2.36 Å (Nb–S, the film's atom first); contacts within 1.17 times their covalent radii and 0.7 Å of both atoms' shortest: Nb–S 14.0 per nm² at 2.36–2.96 Å, Nb–Zn 20.0 per nm² at 2.70–3.33 Å, Pt–Zn 2.0 per nm² at 2.78 Å", "structure": {"cell_A": [[7.592, 0.0, 0.0], [-3.796, 6.575, 0.0], [0.0, 0.0, 48.0]], "symbols": "S S S Zn Zn Zn Zn S S S S Zn Zn Zn Zn S S S S Zn Zn Zn Zn S S S S Zn Zn Zn Zn S S S S Zn Zn Zn Zn S S S S Zn Zn Zn Zn S S S S Zn Zn Zn Zn S S S S Zn Zn Zn Zn S Pt Nb Nb Nb Pt Nb Nb Nb Pt Nb Nb Nb Pt Nb Nb Nb Pt Nb Nb Nb Pt Nb Nb Nb Pt Nb Nb Nb Pt Nb Nb Nb", "substrate_atoms": 64, "positions_from_the_learned_potential_A": [[-3.76, 6.56, 6.59], [-1.9, 3.34, 6.6], [-0.04, 6.56, 6.6], [1.89, 5.92, 7.53], [4.18, 1.98, 7.53], [-1.9, 5.49, 7.48], [-0.38, 1.98, 7.53], [1.9, 5.48, 9.8], [3.79, 2.2, 9.8], [-1.9, 5.48, 9.84], [0.0, 2.2, 9.8], [-3.78, 6.57, 10.59], [-1.9, 3.3, 10.59], [-0.01, 6.57, 10.59], [1.9, 3.29, 10.57], [0.0, 0.0, 12.91], [-1.9, 3.29, 12.91], [0.0, 6.57, 12.91], [1.9, 3.29, 12.91], [5.69, 1.1, 13.69], [3.8, 4.38, 13.69], [1.9, 1.1, 13.69], [0.0, 4.38, 13.69], [5.69, 1.1, 16.02], [3.8, 4.38, 16.02], [1.9, 1.1, 16.02], [0.0, 4.38, 16.02], [0.0, 0.0, 16.8], [-1.9, 3.29, 16.8], [0.0, 6.57, 16.8], [1.9, 3.29, 16.8], [0.0, 0.0, 19.13], [-1.9, 3.29, 19.13], [0.0, 6.57, 19.13], [1.9, 3.29, 19.13], [1.9, 5.48, 19.9], [3.8, 2.19, 19.9], [-1.9, 5.48, 19.9], [0.0, 2.19, 19.9], [1.9, 5.48, 22.24], [3.8, 2.19, 22.24], [-1.9, 5.48, 22.24], [0.0, 2.19, 22.24], [0.0, 0.0, 23.01], [-1.9, 3.29, 23.01], [0.0, 6.57, 23.01], [1.9, 3.29, 23.01], [-3.77, 6.54, 25.37], [5.67, 3.28, 25.33], [3.87, 0.07, 25.33], [1.84, 3.23, 25.36], [5.77, 1.12, 26.18], [3.75, 4.33, 26.06], [1.94, 1.02, 26.18], [-0.05, 4.46, 26.02], [5.92, 1.28, 28.55], [3.56, 4.15, 28.45], [1.97, 0.99, 28.55], [-0.24, 4.69, 28.28], [3.86, 6.36, 29.14], [-1.94, 3.59, 29.65], [4.29, 0.05, 29.69], [1.42, 3.21, 28.74], [0.69, 3.68, 31.0], [4.08, 6.06, 41.41], [-1.7, 3.69, 40.87], [1.44, 2.27, 40.88], [1.09, 5.69, 40.88], [4.08, 1.68, 40.28], [-1.57, 5.97, 39.65], [-0.6, 1.23, 39.66], [3.01, 4.44, 39.65], [0.28, 3.89, 38.86], [2.15, 1.66, 38.24], [5.07, 0.04, 38.24], [5.0, 3.37, 38.24], [4.08, 6.07, 37.54], [2.18, 3.9, 36.79], [-0.68, 5.52, 36.8], [-0.66, 2.23, 36.8], [4.08, 1.69, 36.11], [2.15, 6.07, 35.39], [-2.53, 4.42, 35.36], [1.24, 1.13, 35.44], [0.31, 3.9, 34.69], [6.01, 1.73, 33.96], [3.19, 3.32, 33.95], [3.1, 0.0, 33.94], [4.03, 6.03, 33.31], [-1.57, 4.0, 32.39], [1.16, 2.12, 32.7], [1.28, 5.57, 32.48], [4.0, 1.69, 31.91], [-1.86, 6.5, 31.19], [6.55, 1.09, 31.23], [3.36, 4.41, 31.12]], "relaxed_positions_A": [[-3.76, 6.56, 6.59], [-1.9, 3.34, 6.6], [-0.04, 6.56, 6.6], [1.89, 5.92, 7.53], [4.18, 1.98, 7.53], [-1.9, 5.49, 7.48], [-0.38, 1.98, 7.53], [1.9, 5.48, 9.8], [3.79, 2.2, 9.8], [-1.9, 5.48, 9.84], [0.0, 2.2, 9.8], [-3.78, 6.57, 10.59], [-1.9, 3.3, 10.59], [-0.01, 6.57, 10.59], [1.9, 3.29, 10.57], [0.0, 0.0, 12.91], [-1.9, 3.29, 12.91], [0.0, 6.57, 12.91], [1.9, 3.29, 12.91], [5.69, 1.1, 13.69], [3.8, 4.38, 13.69], [1.9, 1.1, 13.69], [0.0, 4.38, 13.69], [5.69, 1.1, 16.02], [3.8, 4.38, 16.02], [1.9, 1.1, 16.02], [0.0, 4.38, 16.02], [0.0, 0.0, 16.8], [-1.9, 3.29, 16.8], [0.0, 6.57, 16.8], [1.9, 3.29, 16.8], [0.0, 0.0, 19.13], [-1.9, 3.29, 19.13], [0.0, 6.57, 19.13], [1.9, 3.29, 19.13], [1.9, 5.48, 19.9], [3.8, 2.19, 19.9], [-1.9, 5.48, 19.9], [0.0, 2.19, 19.9], [1.9, 5.48, 22.24], [3.8, 2.19, 22.24], [-1.9, 5.48, 22.24], [0.0, 2.19, 22.24], [0.0, 0.0, 23.01], [-1.9, 3.29, 23.01], [0.0, 6.57, 23.01], [1.9, 3.29, 23.01], [-3.77, 6.55, 25.37], [5.67, 3.29, 25.33], [3.86, 0.08, 25.31], [1.84, 3.25, 25.35], [5.77, 1.13, 26.18], [3.75, 4.34, 26.09], [1.94, 1.04, 26.17], [-0.05, 4.47, 26.02], [5.94, 1.27, 28.53], [3.58, 4.15, 28.47], [2.01, 1.02, 28.52], [-0.23, 4.69, 28.27], [3.9, 6.36, 29.11], [-1.92, 3.51, 29.65], [4.31, 0.02, 29.69], [1.43, 3.22, 28.8], [0.59, 3.64, 31.01], [4.07, 6.07, 41.43], [-1.71, 3.7, 40.9], [1.43, 2.28, 40.9], [1.08, 5.69, 40.9], [4.07, 1.69, 40.3], [-1.58, 5.98, 39.67], [-0.61, 1.24, 39.68], [3.0, 4.44, 39.67], [0.27, 3.89, 38.88], [2.14, 1.66, 38.27], [5.06, 0.04, 38.26], [4.99, 3.37, 38.26], [4.07, 6.08, 37.56], [2.17, 3.9, 36.82], [-0.69, 5.52, 36.82], [-0.67, 2.23, 36.82], [4.07, 1.69, 36.13], [2.13, 6.08, 35.38], [-2.53, 4.41, 35.37], [1.23, 1.14, 35.44], [0.31, 3.9, 34.71], [5.98, 1.75, 33.97], [3.16, 3.32, 33.97], [3.1, -0.01, 33.95], [4.0, 6.03, 33.36], [-1.6, 4.02, 32.39], [1.16, 2.09, 32.68], [1.27, 5.54, 32.44], [4.0, 1.7, 31.89], [-1.85, 6.53, 31.21], [6.59, 1.0, 31.26], [3.44, 4.45, 31.16]], "largest_force_eV_per_A": 0.061}, "notes_on_the_results": {"known_limit": "Against measurements of liquid metals on crystals with a gap, this method's works of separation did worse than predicting no change. They are those of ideal, clean faces, and can be many times the measured ones, above all on diamond, SiC and nitrides. ", "warnings": ["ZnS's bare levels, and so the dipole, are those of its partly filled plane, and may be far from a real surface's. So may the line-up, where the crystals hardly bond.", "The joined cell has rearranged, moving an atom of S in ZnS by 1.5 Å, and another search could end elsewhere.", "Alone, the slab of ZnS has rearranged, moving an atom of S by 2.3 Å. Its bare levels are that slab's, and the work is measured against it."]}, "run_times": ["structure search with the learned potential PET-MAD and D3 (96 atoms): 364 s on 16 vCPUs (Intel Xeon).", "r²SCAN+rVV10 potentials and edges of a bulk crystal in our DFT code (8 atoms): 7 s on 16 vCPUs (AMD EPYC).", "HSE06 band edges of a bulk crystal in our DFT code (8 atoms): 20 s on 16 vCPUs (Intel Xeon).", "r²SCAN+rVV10 relaxation of a slab in our DFT code, 7 runs (32 to 96 atoms): 72 to 401 s each on 16 vCPUs (AMD EPYC, Intel Xeon).", "r²SCAN+rVV10 single point of a slab in our DFT code, 7 runs (32 to 96 atoms): 49 to 675 s each on 16 vCPUs (AMD EPYC, Intel Xeon)."]}